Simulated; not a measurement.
{"formula": "Ba2Ta2TeO10", "space_group": "Pbca", "property": "band gap", "method": {"name": "HSE06, without phonons or spin–orbit coupling, but for the values that name the coupling", "program": "dft"}, "notes": ["HSE06's band edges were sought on its k-mesh, at points where the ground state's bands lie at or near their edges, and where its own levels pointed to a narrower gap. So a place that symmetry doesn't fix is usually taken from those bands, and is only rough.", "The change that spin–orbit coupling makes to the gap is from HSE06 made self-consistent with it.", "Coordinates of k are in the reciprocal axes of the conventional cell."], "values": {"band_gap_eV": 5.03, "gap_type": "indirect, but nearly direct", "valence_top_at": "near k = (0.25, 0, 0)", "conduction_bottom_at": "Γ", "least_direct_gap_eV": 5.05, "least_direct_gap_at": "Γ", "band_gap_with_spin_orbit_eV": 5.03, "least_direct_gap_with_spin_orbit_eV": 5.05}, "structure": {"cell": {"a": 7.225, "b": 12.56, "c": 9.973}, "sites": [["Ba", "8c", 0.0132, 0.1424, 0.3899], ["Ta", "8c", 0.2031, 0.1042, 0.7546], ["Te", "4a", 0, 0, 0], ["O", "8c", 0.0552, 0.5829, 0.8305], ["O", "8c", 0.081, 0.1376, 0.9318], ["O", "8c", 0.122, 0.5541, 0.3461], ["O", "8c", 0.2199, 0.2421, 0.7045], ["O", "8c", 0.2327, 0.5151, 0.595]], "relaxed_in": "r²SCAN", "starting_structure": "a guess, made by putting other elements into another crystal's structure, and relaxing or resizing it with learned potentials"}, "ground_state": {"method": "r²SCAN", "program": "dft", "energy_above_hull_meV_per_atom": 0, "band_gap_eV": 3.96, "band_gap_with_spin_orbit_eV": 3.96, "magnetic_order": "none"}, "notes_on_the_results": {"notes": ["At their nearest, the two edges' k-points lie 0.22 Å⁻¹ apart."], "on_the_method": {"known_error": "In our tests on 35 oxides of early transition metals to which it gave over 4 eV, HSE06's gap was always wider than the measured one, mostly an edge of absorption, by 1.0 eV on average."}}, "run_times": {"this_property": ["HSE06 single point with band energies (60 atoms, 8 k-points, bands at 5 k-points): 47 s on 32 vCPUs (AMD EPYC).", "HSE06 single point with band energies (60 atoms, 4 k-points, bands at 1 k-point): 32 s on 16 vCPUs (AMD EPYC).", "HSE06+SOC single point with band energies (60 atoms, 4 k-points, bands at 1 k-point): 2.2 min on 32 vCPUs (AMD EPYC).", "Together these used 1.7 vCPU-hours."]}}